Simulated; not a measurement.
{"series": "Adsorption of BF3 on metals with adsorbed O", "what_changes": "the metal, with its usual cover of O", "about": "These values are gathered from the members' own records, and the series may have further members that aren't given here. A pair of members is compared in the methods that have both. The methods disagree on it if two put it in opposite orders, each by more than any stated margin, and it's otherwise too close to tell if one is within that margin. Signs are counted likewise. A percentage is null where the mean size is within the margin. Agreement between methods doesn't show that they're right.", "quantities": [{"quantity": "adsorption energy, in eV", "methods_and_checks": ["Plane-wave PAW DFT, with one adsorbate in a periodic slab's cell. A learned potential proposed the poses, r²SCAN+rVV10 relaxed the best, and the other functionals took its lowest structure, which they relaxed again on metals and left as it was elsewhere, so another form may be lower in them. Each value is for the lowest structure found in which the adsorbate stays whole, counted from the clean slab and the free adsorbate, and is negative for binding. A member that reacted in every start, or in effect in its lowest structure, is missing. Reactions weren't searched for and no barrier was calculated, so a member with no remark on a lower product may be only metastable too. Members can also differ in their cell, as each one's coverage shows, and unlike surfaces in their slab's thickness and in how fully they're ended."], "members": [{"member": "Mo(110), with half a layer of O in threefold hollows (2×1)", "note": "0.9 per nm²; B bonded to the surface's O at 1.53 Å; its class is unchecked against measurements", "r²SCAN+rVV10": -0.89, "rev-vdW-DF2": -0.63, "vdW-DF2": -0.49}, {"member": "Ru(0001), with a quarter layer of O in hcp hollows (2×2)", "note": "1.0 per nm²; B bonded to the surface's O at 1.54 Å; its class is unchecked against measurements", "r²SCAN+rVV10": -0.76, "rev-vdW-DF2": -0.47, "vdW-DF2": -0.34}, {"member": "W(110), with half a layer of O in threefold hollows (2×1)", "note": "0.9 per nm²; F bonded to the surface's W at 2.21 Å; its class is unchecked against measurements", "r²SCAN+rVV10": -0.74, "rev-vdW-DF2": -0.5, "vdW-DF2": -0.34}, {"member": "Ir(111), with a quarter layer of O in fcc hollows (2×2)", "note": "1.0 per nm²; B bonded to the surface's O at 1.40 Å, with 2 Ir–O bonds of the slab opened; its class is unchecked against measurements", "r²SCAN+rVV10": -0.58, "rev-vdW-DF2": -0.29, "vdW-DF2": 0.04}], "agreement": {"margin": 0.05, "all methods": {"on_each_member's_sign": {"agree": 3, "disagree": 0, "too_close_to_tell": 1}, "on_each_pair's_order": {"agree": 5, "disagree": 0, "too_close_to_tell": 1}}, "rev-vdW-DF2 against r²SCAN+rVV10": {"on_each_member's_sign": {"agree": 4, "disagree": 0}, "on_each_pair's_order": {"agree": 5, "disagree": 0, "too_close_to_tell": 1}, "mean_difference": 0.27, "mean_absolute_difference_as_percent_of_the_mean_size": 36.4, "mean_absolute_difference_in_changes_between_members_as_percent_of_their_mean_size": 18.9}, "vdW-DF2 against r²SCAN+rVV10": {"on_each_member's_sign": {"agree": 3, "disagree": 0, "too_close_to_tell": 1}, "on_each_pair's_order": {"agree": 5, "disagree": 0, "too_close_to_tell": 1}, "mean_difference": 0.46, "mean_absolute_difference_as_percent_of_the_mean_size": 62.0, "mean_absolute_difference_in_changes_between_members_as_percent_of_their_mean_size": 71.6}}}]}